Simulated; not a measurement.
{"formula": "RbGaSi3O8", "space_group": "P-1", "property": "effective masses", "method": {"name": "r²SCAN without spin–orbit coupling or phonons, as the bare bands' conductivity masses, averaged over each edge's carriers at 300 K", "program": "The DFT code and BoltzTraP2 26.3.1", "known_error": "We have no test on bands as narrow as its holes', whose masses depend strongly on the functional, and whose real carriers often hop as small polarons, while in our tests the electrons' masses of 12 semiconductors were 8% off HSE06's."}, "notes": ["A carrier's mass is the harmonic mean over directions.", "The distance to the next band is the least at one k-point, among the states within 0.1 eV of the edge.", "Values are capped at 50 mₑ. A heavier mass is only rough, and the interpolation's noise can make it far too light.", "Coordinates of k are in the reciprocal axes of the conventional cell.", "The remaining notes are on the crystal's structure and ground state.", "The gap in r²SCAN is typically 20 to 30% too narrow, by our tests."], "values": {"electron_mass_mₑ": 0.5, "electron_masses_by_direction_mₑ": {"at 17° from b": 0.51, "across that direction": 0.49}, "electron_density_of_states_mass_mₑ": 0.49, "effective_density_of_conduction_states_at_300_K_per_cm3": 8.7e+18, "conduction_bottom_at": "Γ", "distance_to_the_next_conduction_band_eV": 2.4, "hole_mass_mₑ": 9.1, "hole_masses_by_direction_mₑ": {"at 3° from [111]": 3.5, "at 17° from [1−1−1]": 27, "at 16° from [01−1]": "over 50"}, "hole_density_of_states_mass_mₑ": 11, "effective_density_of_valence_states_at_300_K_per_cm3": 9.5e+20, "valence_top_at": "zone-boundary point k = (0.5, 0, −0.5)", "distance_to_the_next_valence_band_eV": 0.0}, "structure": {"cell": {"a": 7.326, "b": 7.764, "c": 8.073, "alpha": 111.08, "beta": 105.07, "gamma": 104.37}, "sites": [["Rb", "2i", 0.1442, 0.2958, 0.287], ["Ga", "2i", 0.2106, 0.8152, 0.2032], ["Si", "2i", 0.2387, 0.197, 0.8226], ["Si", "2i", 0.3308, 0.5995, 0.8453], ["Si", "2i", 0.3509, 0.8344, 0.6059], ["O", "2i", 0.0287, 0.1444, 0.8532], ["O", "2i", 0.199, 0.649, 0.9715], ["O", "2i", 0.2446, -0.0057, 0.6748], ["O", "2i", 0.257, 0.7158, 0.3746], ["O", "2i", 0.2712, 0.3583, 0.7369], ["O", "2i", 0.2756, 0.6612, 0.6719], ["O", "2i", 0.405, 0.0635, 0.2983], ["O", "2i", 0.4239, 0.2914, 0.0321]], "relaxed_in": "r²SCAN", "starting_structure": "a guess, made by putting other elements into another crystal's structure, and relaxing or resizing it with learned potentials"}, "ground_state": {"method": "r²SCAN", "program": "dft", "energy_above_hull_meV_per_atom": 0, "magnetic_order": "none"}, "notes_on_the_results": {"notes": ["Holes, whose edge lies at the zone-boundary point k = (0.5, 0, −0.5): 3.55 mₑ at 3° from [111], 26.9 at 17° from [1−1−1] and 82 at 16° from [01−1], with a harmonic mean of 9.07. Their density-of-states mass, with all bands and valleys, is 11.3 mₑ. At the edge's own wavevector, the next band lies 0.09 eV lower. Among the states within 0.1 eV of the edge, that vertical distance falls to zero."]}, "run_times": {"this_property": ["r²SCAN single point with band energies, 5 runs (26 atoms, 36 k-points): from 10 s (bands at 76 k-points) to 44 s (bands at 320 k-points) on 16 vCPUs, summing to 2.2 min.", "BoltzTraP2, band interpolation and Boltzmann transport (26 atoms, 7 bands, 588 irreducible k-points): 6 s on 4 vCPUs (Intel Xeon).", "Together these used 36 vCPU-minutes."]}}